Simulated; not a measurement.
{"formula": "Y3SbO3", "space_group": "C2/m", "property": "effective masses", "method": {"name": "r²SCAN without spin–orbit coupling or phonons, as the bare bands' conductivity masses, averaged over each edge's carriers at 300 K", "program": "The DFT code and BoltzTraP2 26.3.1", "known_error": "In our tests against HSE06 with spin–orbit coupling, r²SCAN's mean masses were 8% off for the electrons of 12 semiconductors and 13% off for the holes of nine, which were mostly too light."}, "notes": ["A carrier's mass is the harmonic mean over directions.", "The distance to the next band is the least at one k-point, among the states within 0.1 eV of the edge.", "Coordinates of k are in the reciprocal axes of the conventional cell."], "caution": "Some of these results are doubtful; see the notes after them.", "values": {"electron_mass_mₑ": 3.0, "electron_masses_by_direction_mₑ": {"at 5° from [101]": 1.9, "along b": 2.8, "at 2° from [10−1]": 8.0}, "electron_density_of_states_mass_mₑ": 6.5, "effective_density_of_conduction_states_at_300_K_per_cm3": 4.2e+20, "conduction_bottom_at": "near k = (1, 0.33, 0)", "distance_to_the_next_conduction_band_eV": 0.27, "hole_mass_mₑ": 0.34, "hole_masses_by_direction_mₑ": {"along b": 0.12, "at 14° from [101]": 2.3, "at 7° from [10−1]": 8.0}, "hole_density_of_states_mass_mₑ": 1.4, "effective_density_of_valence_states_at_300_K_per_cm3": 4.3e+19, "valence_top_at": "zone-boundary point k = (0, 0, 0.5)", "distance_to_the_next_valence_band_eV": 0.05}, "structure": {"cell": {"a": 13.067, "b": 3.856, "c": 11.702, "beta": 118.43}, "sites": [["Y", "4i", 0.1204, 0, 0.4419], ["Y", "4i", 0.1285, 0, 0.9009], ["Y", "4i", 0.3431, 0, 0.793], ["Sb", "4i", 0.3813, 0, 0.3189], ["O", "4i", 0.0629, 0, 0.1924], ["O", "4i", 0.3108, 0, 0.5913], ["O", "4i", 0.3363, 0, 0.9851]], "relaxed_in": "r²SCAN", "starting_structure": "a guess, made by putting other elements into another crystal's structure, and relaxing or resizing it with learned potentials"}, "ground_state": {"method": "r²SCAN", "program": "dft", "energy_above_hull_meV_per_atom": 39, "magnetic_order": "none"}, "notes_on_the_results": {"notes": ["HSE06 puts the conduction bottom at zone-boundary point k = (0.5, 0.5, −0.5), so the electrons' masses may differ from these.", "The remaining notes are on the crystal's structure and ground state.", "At its size, the gap in r²SCAN is typically 20 to 40% too narrow, by our tests, and can be under half the real one."]}, "run_times": {"this_property": ["r²SCAN single point with band energies, 6 runs (14 atoms, 108 k-points): from 7 s (bands at 41 k-points) to 23 s (bands at 320 k-points) on 16 vCPUs (AMD EPYC), summing to 88 s.", "r²SCAN single point with band energies (14 atoms, 108 k-points, bands at 2 k-points): 16 s on 4 vCPUs (AMD EPYC).", "BoltzTraP2, band interpolation and Boltzmann transport (14 atoms, 4 bands, 613 irreducible k-points): 24 s on 4 vCPUs (Intel Xeon).", "Together these used 26 vCPU-minutes."]}}